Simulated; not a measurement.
{"material": "I4₁md NbP(001) on P-4m2 AlGaAs₂(100) [zincblende (110)]", "family": "metals on semiconductors and insulators", "design": {"substrate": "AlGaAs2", "film": "NbP", "fit": 1}, "method": "One abrupt interface between two stoichiometric slabs in vacuum, at 0 K, with the film strained to the substrate. The bulk runs that line the slabs up are on that build too, but HSE06's edges are from an earlier one, and keep the places that they have there against the middle of r²SCAN+rVV10's gap. Indices are on the axes of each space group's standard setting. Each crystal was relaxed beforehand in r²SCAN+rVV10 in VASP. The learned potential PET-MAD ranked its faces and endings, and with D3 chose the arrangement, and but for magnetic metals and some other magnets set the film's thinning and inner displacements and each slab's far face, which DFT holds as they are. On earlier builds of our DFT code (PAW, 480 eV, dipole correction), r²SCAN+rVV10 first relaxed up to 6 Å on each side of the interface, and the same atoms of each slab alone, for up to three pairs of endings. The reported pair is the one that then had the highest work of separation less the cost of its two cuts, which is the potential's less what the bare slabs gain in DFT. The (001) of NbP is cut with its metal outermost. Wherever its bare slab's outer plane isn't yet wholly of P, the method starts that slab again with its outer bilayer slid and turned over, so that each Nb lies over an atom of P in the next bilayer, and each P over one of Nb. The film is then joined to the substrate again. PET-MAD, with D3, tries 48 placings of the two relaxed slabs as rigid bodies, and r²SCAN+rVV10 relaxes the best. That cell ends 0.48 J/m² above the first, so the first is reported. In the reported joined cell, NbP's outer plane is still wholly of Nb. The other bare slab is the search's own, and may not be its lowest. Band edges are those of the unstrained bulk crystals in HSE06, plus any spin–orbit shift, lined up by the atoms' potentials in each slab's middle, and followed to the interface along any field there. The spin–orbit shifts of AlGaAs₂ are from r²SCAN in VASP.", "check_against_measurements": {"summary": "The barriers were compared with published measurements on 249 pairs, whatever face was measured and with a pair's two barriers related by its measured gap, and were 0.45 eV off for electrons and 0.53 for holes (root mean square), with the largest misses on wide gaps. Their differences between two substrates under one metal beat predicting none, though for electrons only narrowly without the gaps of over 5 eV, but those between two metals on one substrate didn't: they were 0.44 eV off against 0.38, though 70% of those measured at 0.2 eV or more had the right sign. The works were compared with those of 62 pairs, mostly from liquid drops on ceramics or glass and then raised by 28% (the median by which the solid metals' calculated surface energies exceed their liquids' measured surface tensions), and were 0.76 J/m² too high on average, most of all on nitrides, SiC and diamond, and their differences were worse than predicting none (1.04 against 0.54 J/m²). The dipole is unchecked. Where two metals' barriers were calculated to differ by 0.65 eV or more, the measured difference was typically a third of that, so a ranking of metals is the calculation's, and may not hold in real contacts. The 25 electron barriers that were calculated at 0.6 eV or less, with 1.5 eV or more for holes, were 0.5 eV too low on average. About a fifth of the library was added after this comparison: most of its magnets, ordered alloys and semimetals, every crystal of over 24 atoms, and those with Pr, Nd or a noble gas. Eleven electron barriers with those metals, seven of them Cr's, were then 0.77 eV off, or 0.43 without Cr on BN, which was 2.2 eV too low. Three more were stopped unfinished.", "properties": {"electron barrier": {"bar": "missed, with an error in a change of substrate of 0.63 eV, against a bar of 0.40 and 1.31 for predicting no change", "least_change_taken_as_resolved": "0.65 eV"}, "hole barrier": {"bar": "missed, with an error in a change of substrate of 0.80 eV, against a bar of 0.40 and 1.71 for predicting no change", "least_change_taken_as_resolved": "0.8 eV"}}, "failed": {"a barrier's change between two metals on one substrate": "an error of 0.44 eV, against a bar of 0.40 and 0.38 for predicting no change", "work of separation": "an error in a change of 1.04 J/m², against a bar of 0.45 and 0.54 for predicting no change"}}, "known_limit": "Against measurements of liquid metals on crystals with a gap, this method's works of separation did worse than predicting no change. They are those of ideal, clean faces, and can be many times the measured ones, above all on diamond, SiC and nitrides.", "warnings": ["Under this face, AlGaAs₂'s ordered cell has planes with unlike shares of Ga and Al, where a random alloy's are alike. So its bare levels and the values belong to this ordering and ending, and needn't be the alloy's.", "AlGaAs₂ is a small ordered cell, which stands for a crystal whose mixed atoms are usually disordered. Its gap and band edges may differ from a random one's by a few tenths of an eV.", "Nothing tests how far the two crystals would react in time, or whether this interface could be grown. Other faces, endings or oxygen contents can give very different values."], "caution": "Some of these results are doubtful; see the notes after them.", "substrate": {"formula": "AlGaAs2", "space_group": "P-4m2", "lattice_lengths_A": [3.996, 3.996, 5.672], "face": "(100)", "cells_in_the_ending": 1, "outer_planes_before_relaxing": "AlAs, GaAs at 2.0 Å", "on_the_relaxed_bare_face": "each element's outermost atom lies at a depth of 0.0 Å for As, 0.7 Å for Al and 2.1 Å for Ga", "hse06_gap_eV": 1.75, "r2scan_rvv10_gap_without_spin_orbit_coupling_eV": 1.46, "spin_orbit_coupling_included": true, "bare_ionisation_energy_eV": 5.41, "bare_electron_affinity_eV": 3.66}, "film": {"formula": "NbP", "space_group": "I4_1md", "lattice_lengths_A": [3.334, 3.334, 11.399], "face": "(001)", "cells_in_the_ending": 1, "outer_planes_before_relaxing": "Nb, P at 0.9 Å, Nb at 2.8 Å", "on_the_relaxed_bare_face": "each element's outermost atom lies at a depth of 0.0 Å for P and 0.8 Å for Nb", "note": "The lattice lengths are the unstrained crystal's, and the bare levels the strained film's.", "bare_work_function_eV": 4.57}, "fit": "6 cells of NbP(001) on 3 of AlGaAs₂(100), with [010] along [011], in 68.0 Å² and 132 atoms; the film is strained by +4.0% and −2.0% in the plane and −0.8% along its normal", "values": {"electron_barrier_eV": 1.08, "hole_barrier_eV": 0.67, "work_of_separation_J_per_m2": 1.24, "shortest_distance_across_A": 2.59, "interface_dipole_eV": -0.17}, "standard_errors": {"electron_barrier_eV": 0.02, "hole_barrier_eV": 0.02, "interface_dipole_eV": 0.07}, "definitions": {"electron_barrier_eV": "The substrate's conduction edge less the Fermi level.", "hole_barrier_eV": "The Fermi level less the substrate's valence edge.", "work_of_separation_J_per_m2": "The energy to part the interface into two relaxed slabs, with the film still strained.", "shortest_distance_across_A": "The shortest distance between an atom of the substrate and one of the film.", "interface_dipole_eV": "How far joining raises the film's levels against the substrate's, from where a common vacuum level puts them.", "standard_errors": "Rough allowances for tied endings, a field in a slab, charge in r²SCAN's bands or a semimetal's gap on the k-mesh. They aren't statistical, and leave out the method's own error."}, "search": ["the learned potential PET-MAD, with D3's dispersion, relaxed 32 placings of 2 pairs of endings, and has a work of separation of 2.58 J/m² for this one, against its own bare slabs", "AlGaAs₂ ends, before relaxing and in one cell of its face, in AlAs, GaAs at 2.0 Å", "NbP ends, before relaxing and in one cell of its face, in Nb, P at 0.9 Å, Nb at 2.8 Å", "AlGaAs₂'s indices are on its ordered cell's axes, and its (100) is the (110) face of its parent zincblende"], "other_endings": ["ranked 0.00 J/m² behind, before the first pair was started again, was the pair with AlGaAs₂ ending in GaAs, AlAs at 2.0 Å", "only the first pair of endings was started again, so the others' values aren't given", "another pair of endings tied with the first, in that ranking or in the potential's alone"], "bonding": "shortest distance across 2.59 Å (Nb–As, the film's atom first); contacts within 1.17 times their covalent radii and 0.7 Å of both atoms' shortest: Nb–As 11.8 per nm² at 2.59–2.93 Å, P–Al 1.5 per nm² at 2.66 Å, Nb–Al 13.2 per nm² at 2.72–3.14 Å", "structure": {"cell_A": [[3.996, 5.672, 0.0], [-7.992, 5.672, 0.0], [0.0, 0.0, 50.4]], "symbols": "Ga As Al As Ga As Al As Ga As Al As Ga As Al As Ga As Al As Ga As Al As Ga As Al As Ga As Al As Ga As Al As Ga As Al As Ga As Al As Ga As Al As Ga As Al As Ga As Al As Ga As Al As Ga As Al As Ga As Al As Ga As Al As P Nb P Nb P Nb P Nb P Nb P Nb P Nb P Nb P Nb P Nb P Nb P Nb P Nb P Nb P Nb P Nb P Nb P Nb P Nb P Nb P Nb P Nb P Nb P Nb P Nb P Nb P Nb P Nb P Nb P Nb", "substrate_atoms": 72, "positions_from_the_learned_potential_A": [[-4.0, 5.25, 7.66], [-2.0, 9.75, 6.97], [-2.0, 8.52, 9.1], [-4.0, 7.1, 9.22], [-3.99, 5.65, 11.21], [-2.0, 9.89, 11.17], [-2.0, 8.51, 13.19], [-4.0, 7.09, 13.19], [-4.0, 5.67, 15.19], [-2.0, 9.92, 15.19], [-2.0, 8.51, 17.19], [-4.0, 7.09, 17.19], [-4.0, 5.67, 19.19], [-2.0, 9.92, 19.19], [-2.0, 8.51, 21.18], [-4.0, 7.09, 21.18], [-4.0, 5.67, 23.18], [-2.0, 9.92, 23.18], [-1.97, 8.54, 25.21], [-3.97, 7.14, 25.17], [-3.95, 5.76, 27.18], [-5.96, 4.33, 27.22], [-1.67, 9.5, 29.61], [-3.81, 6.68, 29.54], [-4.0, 10.93, 7.66], [1.99, 4.08, 6.97], [2.0, 2.85, 9.1], [-0.0, 1.43, 9.22], [-3.99, 11.33, 11.21], [2.0, 4.22, 11.17], [2.0, 2.84, 13.19], [-0.0, 1.42, 13.19], [0.0, 0.0, 15.19], [2.0, 4.25, 15.19], [2.0, 2.84, 17.19], [-0.0, 1.42, 17.19], [0.0, 0.0, 19.19], [2.0, 4.25, 19.19], [2.0, 2.84, 21.18], [-0.0, 1.42, 21.18], [0.0, 0.0, 23.18], [2.0, 4.25, 23.18], [-5.97, 8.5, 25.16], [0.0, 1.45, 25.16], [0.0, 0.04, 27.15], [2.04, 4.23, 27.15], [1.72, 3.38, 29.43], [0.2, 1.46, 29.18], [-0.0, 5.25, 7.66], [-2.0, 4.08, 6.97], [-2.0, 2.85, 9.1], [-0.0, 7.1, 9.22], [0.0, 5.65, 11.21], [-2.0, 4.22, 11.17], [-2.0, 2.84, 13.19], [-0.0, 7.09, 13.19], [-0.0, 5.67, 15.19], [-2.0, 4.25, 15.19], [-2.0, 2.84, 17.19], [-0.0, 7.09, 17.19], [-0.0, 5.67, 19.19], [-2.0, 4.25, 19.19], [-2.0, 2.84, 21.18], [-0.0, 7.09, 21.18], [-0.0, 5.67, 23.18], [-2.0, 4.25, 23.18], [-2.04, 2.79, 25.13], [-0.04, 7.05, 25.18], [-0.06, 5.48, 27.07], [-2.1, 4.14, 27.13], [-2.53, 2.9, 29.21], [0.05, 6.58, 29.2], [-3.83, 6.76, 43.43], [-1.49, 7.24, 42.58], [-4.82, 5.35, 40.63], [-2.49, 5.82, 39.67], [-6.16, 6.29, 37.8], [-3.83, 6.77, 36.88], [-5.17, 7.71, 34.98], [-2.82, 8.22, 34.08], [-3.85, 6.79, 32.32], [-1.58, 7.23, 31.22], [-1.16, 4.87, 43.43], [1.17, 5.35, 42.58], [-2.16, 3.46, 40.63], [0.17, 3.93, 39.67], [-3.5, 4.4, 37.8], [-1.17, 4.88, 36.88], [-2.49, 5.83, 34.97], [-0.17, 6.3, 34.01], [-1.17, 4.89, 32.14], [1.14, 5.38, 31.29], [1.5, 2.98, 43.43], [-4.16, 9.13, 42.58], [0.5, 1.57, 40.63], [-5.16, 7.71, 39.67], [-0.83, 2.51, 37.8], [1.5, 2.99, 36.88], [0.17, 3.93, 34.96], [2.51, 4.39, 34.02], [1.52, 2.97, 32.15], [-4.12, 9.04, 31.26], [-1.83, 9.6, 43.43], [-3.49, 4.4, 42.58], [-2.83, 8.18, 40.63], [-0.5, 8.66, 39.67], [-4.16, 9.13, 37.8], [-1.83, 9.6, 36.88], [-3.18, 10.56, 34.98], [-4.85, 5.33, 34.08], [-1.82, 9.61, 32.18], [-3.52, 4.5, 31.3], [0.84, 7.71, 43.43], [-0.83, 2.51, 42.58], [-0.16, 6.29, 40.63], [2.17, 6.77, 39.67], [-1.5, 7.24, 37.8], [0.83, 7.71, 36.88], [-0.49, 8.65, 34.97], [-2.17, 3.47, 34.03], [0.82, 7.76, 32.15], [-0.8, 2.52, 31.33], [3.5, 5.82, 43.43], [-6.15, 6.29, 42.58], [2.5, 4.4, 40.63], [-3.16, 10.55, 39.67], [1.17, 5.35, 37.8], [3.5, 5.82, 36.88], [2.16, 6.77, 34.95], [0.5, 1.55, 34.01], [3.5, 5.78, 32.1], [-6.12, 6.3, 31.19]], "relaxed_positions_A": [[-4.0, 5.25, 7.66], [-2.0, 9.75, 6.97], [-2.0, 8.52, 9.1], [-4.0, 7.1, 9.22], [-3.99, 5.65, 11.21], [-2.0, 9.89, 11.17], [-2.0, 8.51, 13.19], [-4.0, 7.09, 13.19], [-4.0, 5.67, 15.19], [-2.0, 9.92, 15.19], [-2.0, 8.51, 17.19], [-4.0, 7.09, 17.19], [-4.0, 5.67, 19.19], [-2.0, 9.92, 19.19], [-2.0, 8.51, 21.18], [-4.0, 7.09, 21.18], [-4.0, 5.67, 23.18], [-2.0, 9.92, 23.18], [-1.97, 8.54, 25.21], [-3.97, 7.13, 25.17], [-3.96, 5.78, 27.19], [-5.96, 4.34, 27.19], [-1.66, 9.65, 29.6], [-3.77, 6.71, 29.6], [-4.0, 10.93, 7.66], [1.99, 4.08, 6.97], [2.0, 2.85, 9.1], [-0.0, 1.43, 9.22], [-3.99, 11.33, 11.21], [2.0, 4.22, 11.17], [2.0, 2.84, 13.19], [0.0, 1.42, 13.19], [0.0, 0.0, 15.19], [2.0, 4.25, 15.19], [2.0, 2.84, 17.19], [0.0, 1.42, 17.19], [0.0, 0.0, 19.19], [2.0, 4.25, 19.19], [2.0, 2.84, 21.18], [0.0, 1.42, 21.18], [0.0, 0.0, 23.18], [2.0, 4.25, 23.18], [-5.98, 8.49, 25.16], [-0.01, 1.45, 25.16], [0.01, 0.05, 27.16], [2.04, 4.23, 27.13], [1.56, 3.45, 29.41], [0.21, 1.39, 29.23], [-0.0, 5.25, 7.66], [-2.0, 4.08, 6.97], [-2.0, 2.85, 9.1], [-0.0, 7.1, 9.22], [0.0, 5.65, 11.21], [-2.0, 4.22, 11.17], [-2.0, 2.84, 13.19], [0.0, 7.09, 13.19], [0.0, 5.67, 15.19], [-2.0, 4.25, 15.19], [-2.0, 2.84, 17.19], [0.0, 7.09, 17.19], [0.0, 5.67, 19.19], [-2.0, 4.25, 19.19], [-2.0, 2.84, 21.18], [0.0, 7.09, 21.18], [0.0, 5.67, 23.18], [-2.0, 4.25, 23.18], [-2.06, 2.78, 25.14], [-0.05, 7.04, 25.19], [-0.08, 5.46, 27.07], [-2.13, 4.12, 27.15], [-2.68, 2.9, 29.26], [0.04, 6.49, 29.22], [-3.8, 6.79, 43.5], [-1.46, 7.27, 42.64], [-4.8, 5.38, 40.69], [-2.47, 5.85, 39.73], [-6.13, 6.32, 37.87], [-3.8, 6.8, 36.95], [-5.14, 7.74, 35.04], [-2.8, 8.23, 34.12], [-3.81, 6.83, 32.32], [-1.53, 7.27, 31.24], [-1.13, 4.9, 43.5], [1.2, 5.38, 42.64], [-2.13, 3.49, 40.69], [0.2, 3.96, 39.73], [-3.47, 4.43, 37.87], [-1.14, 4.9, 36.95], [-2.46, 5.85, 35.03], [-0.14, 6.34, 34.05], [-1.15, 4.93, 32.19], [1.18, 5.37, 31.29], [1.53, 3.01, 43.5], [-4.13, 9.16, 42.64], [0.53, 1.6, 40.69], [-5.13, 7.74, 39.73], [-0.8, 2.54, 37.87], [1.53, 3.01, 36.95], [0.19, 3.96, 35.0], [2.53, 4.41, 34.07], [1.56, 3.01, 32.18], [-4.08, 9.09, 31.28], [-1.8, 9.63, 43.5], [-3.46, 4.43, 42.64], [-2.8, 8.21, 40.69], [-0.47, 8.69, 39.73], [-4.13, 9.16, 37.87], [-1.8, 9.63, 36.95], [-3.15, 10.58, 35.03], [-4.81, 5.37, 34.11], [-1.79, 9.62, 32.25], [-3.5, 4.53, 31.34], [0.86, 7.74, 43.5], [-0.8, 2.54, 42.64], [-0.13, 6.32, 40.69], [2.2, 6.8, 39.73], [-1.47, 7.27, 37.87], [0.86, 7.74, 36.95], [-0.46, 8.69, 35.03], [-2.14, 3.48, 34.07], [0.87, 7.78, 32.16], [-0.76, 2.56, 31.33], [3.53, 5.85, 43.5], [-6.13, 6.32, 42.64], [2.53, 4.43, 40.69], [-3.13, 10.58, 39.73], [1.19, 5.38, 37.87], [3.52, 5.85, 36.95], [2.19, 6.79, 35.01], [0.53, 1.59, 34.05], [3.53, 5.81, 32.18], [-6.12, 6.3, 31.26]], "largest_force_eV_per_A": 0.058}, "notes_on_the_results": {"warnings": ["The joined cell has rearranged, moving an atom of Al in AlGaAs₂ by 1.3 Å, and another search could end elsewhere.", "The crystals have begun to react or mix, and the values include that. These atoms have lost at least half of their shortest bonds to their own crystal, and are bonded to the other: 1 Al of AlGaAs₂ (from As to P) and 1 As of AlGaAs₂ (from Al to Nb).", "Alone, the slab of NbP has rearranged, moving an atom of Nb by 2.0 Å. Its bare levels are that slab's, and the work is measured against it.", "The new slab is one more start, and not a search of the face's reconstructions, and the second joined cell is one more placing. A lower joined cell would have a higher work, and could have another line-up and dipole. The comparison with measurements had each search's own bare slabs and joined cell, so it doesn't test a work that is found this way.", "The pairs of endings were ranked before this one was started again, and another could come first if it were too. The standard errors don't allow for that."]}, "run_times": ["structure search with the learned potential PET-MAD and D3 (132 atoms): 223 s on 16 vCPUs (AMD EPYC).", "r²SCAN+rVV10 potentials and edges of a bulk crystal in our DFT code (4 atoms): 7 s on 16 vCPUs (Intel Xeon).", "HSE06 band edges of a bulk crystal in our DFT code (4 atoms): 9 s on 16 vCPUs (AMD EPYC).", "r²SCAN+rVV10 relaxation of a slab in our DFT code, 5 runs (60 to 132 atoms): 35 to 286 s each on 16 vCPUs (AMD EPYC).", "r²SCAN+rVV10 single point of a slab in our DFT code, 5 runs (60 to 132 atoms): 34 to 414 s each on 16 vCPUs (AMD EPYC, Intel Xeon).", "r²SCAN+rVV10 single point of a slab in our DFT code, 2 runs (132 atoms): 501 to 532 s each on 16 vCPUs (Intel Xeon).", "r²SCAN+rVV10 single point of a slab in our DFT code, 3 runs (60 to 72 atoms): 29 to 171 s each on 8 vCPUs (AMD EPYC, Intel Xeon).", "potentials and band edges of a bulk crystal in our DFT code, in r²SCAN+rVV10 (4 atoms): 5 s on 16 vCPUs (Intel Xeon).", "r²SCAN+rVV10 relaxation of a slab in our DFT code (60 atoms): 119 s on 8 vCPUs (AMD EPYC).", "search of a film's placings with the learned potential PET-MAD and D3 (132 atoms): 58 s on 16 vCPUs (Intel Xeon).", "r²SCAN+rVV10 relaxation of a slab in our DFT code (132 atoms): 1,415 s on 16 vCPUs (Intel Xeon).", "HSE06 band edges of AlGaAs₂, at listed points and over the zone, in our DFT code (4 atoms): 11 s on 16 vCPUs (AMD EPYC)."]}